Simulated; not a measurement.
{"formula": "Ba4RuRe2O12", "space_group": "R-3m", "property": "orbital make-up of the electronic states", "method": {"name": "r²SCAN, with Löwdin's projections of the states", "program": "our DFT code", "known_error": "In our tests on 61 crystals, our DFT code and VASP agreed within 0.05 eV on a centre and 1 point on a share nine times in ten, but another choice of orbitals often changes a share by 10 to 60% of itself, and typically moves a centre by 0.1 eV, or by 0.3 for an early metal's d and 0.7 for a metal's p."}, "notes": ["Our DFT code projects the states on free atoms' orbitals, made orthogonal by Löwdin's method, and our own script averages over energy, so counts and shares are approximate.", "A shell's centre is the mean energy of the middle 80% of its filled states, over all its element's atoms, and its marks are the means around their 10% and 90% points. Its count includes its share of the bonds, so a formally empty shell has one too.", "What a shell has below the lowest energy that is counted, as in the 2s bands of N, O and F, is left out, so its count can be short.", "Energies are from the valence-band top, and states are counted down to −12 eV, or −17 for Ba 5p. A shell may have gaps between its marks, so its centre is a mean and needn't be a level. Weight in a distant band can pull a mark far out, and the centre too.", "The shares of the highest filled and the lowest empty state are means over any states that are degenerate with them. Those within 0.3 eV can differ, since a flatter band nearby can outweigh that state.", "The rest of the states lies in shells that aren't named, such as most elements' outer s, or in no orbital, as between the atoms. Most metals' empty p shells aren't projected on, so their neighbours' counts and shares take in part of that weight.", "The empty d shell of Ba is projected on for the shares, and not for the counts.", "The d shell of Ba is wide enough to take in part of the neighbours' states, so its weight in the filled states can be too high.", "These states are calculated without spin–orbit coupling, which would split Ba 5p and Re 5d."], "values": {"filled_shells": {"Ba 5p": {"electrons_per_atom": 5.9, "centre_eV": -12.4, "lower_mark_eV": -12.9, "upper_mark_eV": -10.7}, "Ru 4d": {"electrons_per_atom": 6.4, "centre_eV": -2.27, "lower_mark_eV": -6.5, "upper_mark_eV": -0.1}, "Re 5d": {"electrons_per_atom": 3.9, "centre_eV": -6.59, "lower_mark_eV": -7.5, "upper_mark_eV": -3.7}, "O 2p": {"electrons_per_atom": 4.9, "centre_eV": -4.3, "lower_mark_eV": -7.0, "upper_mark_eV": -2.5}}, "shares_within_0.3_eV_of_the_valence_band_top_percent": {"Ru 4d": 64, "O 2p": 30, "Re 5d": 3, "Ba 5d": 1, "the rest": 1}, "shares_within_0.3_eV_of_the_conduction_band_bottom_percent": {"Re 5d": 54, "O 2p": 33, "Ba 5d": 7, "Ru 4d": 3, "the rest": 4}, "shares_of_the_highest_filled_state_percent": {"Ru 4d": 67, "O 2p": 31, "Ba 5d": 1, "the rest": 1}, "shares_of_the_lowest_empty_state_percent": {"Re 5d": 57, "O 2p": 30, "Ba 5d": 6, "the rest": 6}}, "structure": {"cell": {"a": 5.688, "c": 27.781}, "sites": [["Ba", "6c", 0, 0, 0.1322], ["Ba", "6c", 0, 0, 0.2906], ["Ru", "3a", 0, 0, 0], ["Re", "6c", 0, 0, 0.4175], ["O", "18h", 0.1563, 0.8437, 0.4533], ["O", "18h", 0.1606, 0.8394, 0.6242]], "relaxed_in": "r²SCAN", "starting_structure": "a guess, made by putting other elements into another crystal's structure, and relaxing or resizing it with learned potentials"}, "ground_state": {"method": "r²SCAN", "program": "our DFT code", "energy_above_hull_meV_per_atom": 0, "magnetic_order": "none"}, "notes_on_the_results": {"notes": ["The highest energy at which Ba 5p holds most of the states is −11.90 eV, and the next band begins 4.05 eV above that.", "The remaining notes are on the crystal's structure and ground state.", "At its size, the gap in r²SCAN is typically 20 to 40% too narrow, by our tests, and can be under half the real one."]}, "run_times": {"this_property": ["Our DFT code, r²SCAN single point with density of states, 2 runs (19 atoms, 6×6×6 k-mesh, 12×12×12 k-mesh for the density of states): 43 to 59 s each on 16 vCPUs (Intel Xeon).", "Of these, the runs added for the analysis of the shells (methods run: r²SCAN) used 16 vCPU-minutes.", "Of these, the runs added for the analysis of the band edges (methods run: r²SCAN) used 11 vCPU-minutes.", "A calculation may also rest on runs that weren't added for it."]}}